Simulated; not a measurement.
{"formula": "ScNbRh6", "space_group": "Fm-3m", "property": "electric field gradients and quadrupole couplings", "method": {"name": "r²SCAN", "program": "dft", "known_error": "In our tests on 74 crystals, 83 quadrupole couplings of various elements lay typically 10% from the measured ones, and within 25% four times in five, though small ones can be far off."}, "notes": ["The gradients are for atoms at rest. Vzz is the tensor's principal value of largest size."], "structure": {"cell": {"a": 7.756}, "sites": [["Sc", "4a", 0, 0, 0], ["Nb", "4b", 0.5, 0.5, 0.5], ["Rh", "24d", 0, 0.25, 0.25]], "relaxed_in": "r²SCAN", "starting_structure": "a guess, made by putting other elements into another crystal's structure, and relaxing or resizing it with learned potentials"}, "values": {"sites": {"Sc": {"Vzz_1e21_V_per_m2": 0.0}, "Nb": {"Vzz_1e21_V_per_m2": 0.0}, "Rh": {"Vzz_1e21_V_per_m2": -3.69, "asymmetry": 0.39, "Vzz_axis": "along ⟨100⟩"}}}, "ground_state": {"method": "r²SCAN", "program": "dft", "energy_above_hull_meV_per_atom": 0, "magnetic_order": "none"}, "notes_on_the_results": {"notes": ["By Löwdin's projections, Rh's d orbitals hold 8.25 electrons, and dxy + dx²−y² − (dxz + dyz)/2 − dz² is +0.07, with z along the axis of Vzz. These counts move charge from anions to cations, so they compare only between sites with like neighbours, and to about 0.03 electron. A positive imbalance makes Vzz more positive, but uneven p orbitals, which aren't counted, often outweigh it."]}, "run_times": {"this_property": ["r²SCAN single point with electric field gradients, 2 runs (8 atoms): 12 s (12×12×12 k-mesh) and 20 s (15×15×15 k-mesh) on 4 vCPUs (AMD EPYC).", "r²SCAN single point (8 atoms, 9×9×9 k-mesh): 11 s on 4 vCPUs (AMD EPYC).", "Together these used 2.9 vCPU-minutes."]}}